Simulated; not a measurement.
{"reaction": "Ti(CH3)(NH2)Cl2 + NH3 → Ti(CH3)(NH2)2Cl + HCl", "what": "Protolysis in the gas: the NH2 of NH3 takes the place of Cl on Ti, and that leaves with its H.", "about": "One reaction of two uncharged molecules in the gas. The first is a precursor for atomic layer or chemical vapour deposition, a fragment of one or the product of its earlier exchanges, and the other a co-reactant, etchant, by-product or radical that it may meet. Such reactions run where doses overlap, and are only analogues of those on a surface. The reaction was listed by rule, so the same pair may react faster in another way, and its molecules may never have been made. Each is taken as a monomer, though some, such as BH3 and many of Al's, dimerise. Formulas show which atoms are joined, and no multiple bonds.", "method": {"program": "PySCF 2.15.1, in Gaussian basis sets with density fitting. Elements beyond Kr have scalar-relativistic core potentials, and lighter ones no relativity.", "search": "The learned potential OrbMol-v2 searched each molecule's shapes, conformers and spins. It sought the path from random guesses with the bonds half made, and by drawing the free molecules together, and followed each saddle down on both sides. Isomers of one complex are taken to interconvert freely.", "structures": "The lowest few forms of each molecule and the lowest path's saddles were relaxed in ωB97X-D3(BJ), in def2-TZVP with def2-SVP on C and H. So were that path's intermediates, and the reactants' complex and the deepest one where the potential binds them by over 34 kJ/mol, in one whole spin. That functional also gave the harmonic vibrations (by finite differences), the dipoles, the Mayer bond orders and the Hirshfeld charges, whose free atoms are spherical, spin-restricted Hartree–Fock ones.", "energies": "Single points on those structures in def2-TZVPD, with no counterpoise correction. ωB97M-V is the main method, and each molecule has the spin that is lowest in it. Open shells are unrestricted, and so is a singlet saddle, pair's complex or molecule with a partly filled d shell, where ωB97X-D3(BJ) finds that lower. Those states were tested for stability only in that functional, from which the others start. The d⁰ molecules of Cr, Ru and Os were tested too, unless a doubt says otherwise, but are taken as open shells only where all four functionals prefer that by 8 kJ/mol or more, since exact exchange favours it. Other singlet molecules are restricted and untested. r²SCAN has no exact exchange, and usually puts barriers too low. Spin–orbit coupling is left out, but for the levels of free O, OH and halogen atoms, which are from separate first-order PBE0 runs in our DFT code.", "CCSD(T)": "On restricted Hartree–Fock orbitals with a frozen core, in def2-TZVPP, plus MP2's change on going to def2-QZVPP. It isn't extrapolated to a complete basis. Transition metals' outer s and p shells, and the d shells of Ga to Br and In to I, are correlated in these valence bases with no counterpoise correction, which overbinds their saddles and complexes (by up to 26 kJ/mol, or 39%, in a few tests in MP2).", "thermal_terms": "Ideal gases at 1 bar, of rigid rotors with unscaled harmonic vibrations, each in one conformer. The entropy of modes under about 100 cm⁻¹ is damped by Grimme's formula. All the methods share these terms.", "rates": "Transition-state theory from the free reactants over each saddle, with Eckart's tunnelling. That is in series with their meeting, as hard spheres 5 Å across, and with the products' parting, by detailed balance with such a meeting (or for a single product, with its falling apart at kT/h). They're forward rates, in the limit of high pressure, with any complex in a steady state. An error of 10 kJ/mol changes one eightfold at 300 °C. The shared entropies' error can be tenfold too, and isn't in the spread."}, "known_errors": ["Against measurements on small molecules, ωB97M-V missed three of our five marks. Its reaction enthalpies are off by 7 kJ/mol on average (8%) in 27 cases with no transition metal, which passed, and by 20 (24%) in 14 with one, which missed. Its 16 rates of abstraction are off threefold on average, which passed. Its 12 other rates are off twentyfold, and their changes between like cases by 106%, which missed. The worst are its only two of transition metals: Ti(NMe2)4 with NH3 is ten million times too slow, for no known reason, and Fe(CO)4 with H2, which changes spin, 20,000 times too fast. Its 20 activation energies are off by 7 kJ/mol (42%), which missed. In that order CCSD(T), which lacks that Ti case, is off by 6%, 16%, elevenfold, eightfold and 21%. Four more cases have no calculated rate. Nearly all the rates are of silanes and germanes, and none is of Mo, W, Ru, Rh or Ir, nor of an exchange between centres, a silylation, an addition to an oxo or a transfer of O.", "In 47 random cases with a rate, most of them small, a separate search from other random starts gave one over ten times higher in 1 (2%), by 300,000 times, and over ten times lower in 2.", "DFT refines only the potential's lowest saddle for a stage, unless that fails. "], "molecules": {"Ti(CH3)(NH2)Cl2": {"spin": "singlet", "reacting_bonds": ["Ti–Cl 2.20 Å, order 1.08"], "dipole_D": 2.9, "symmetry_number": 1}, "NH3": {"spin": "singlet", "reacting_bonds": ["H–N 1.01 Å, order 1.00"], "dipole_D": 1.7, "symmetry_number": 3}, "Ti(CH3)(NH2)2Cl": {"spin": "singlet", "reacting_bonds": ["Ti–N 1.87 Å, order 1.16"], "dipole_D": 3.06, "symmetry_number": 1}, "HCl": {"spin": "singlet", "reacting_bonds": ["H–Cl 1.28 Å, order 0.99"], "dipole_D": 1.26, "symmetry_number": 1}}, "reaction_enthalpy_at_298_K_kJ_mol": {"ωB97M-V": 81.1, "PW6B95-D3(BJ)": 86.7, "PBE0-D3(BJ)": 85.3, "r²SCAN-D4": 87.3, "CCSD(T)": 82.3, "range": "6.2 kJ/mol, 7% of their mean size", "signs": "agree"}, "of_which_zero_point_kJ_mol": -11.6, "reaction_entropy_at_298_K_J_mol_K": 6.4, "ωB97M-V_reaction_free_energy_at_1_bar_kJ_mol": {"100 °C": 78.6, "200 °C": 77.5, "300 °C": 76.2, "400 °C": 74.6}, "paths": [{"whole_spin": "singlet", "tries": 240, "path": "The lowest found. A lower one may exist.", "stages": [{"saddle_between": "the reactants' complex and the products' complex, by descents in DFT", "imaginary_mode_cm-1": "564i", "enthalpy_over_the_free_reactants_at_298_K_kJ_mol": {"ωB97M-V": 61.3, "PW6B95-D3(BJ)": 64.4, "PBE0-D3(BJ)": 50.7, "r²SCAN-D4": 50.6, "CCSD(T)": 65.8, "range": "15.2 kJ/mol, 26% of their mean size", "signs": "agree"}, "of_which_zero_point_kJ_mol": -8.6, "entropy_at_298_K_J_mol_K": -145.0, "parting": ["Ti–Cl 3.53 Å, order 0.11", "H–N 1.40 Å, order 0.31"], "forming": ["Ti–N 1.98 Å, order 0.83", "H–Cl 1.48 Å, order 0.66"], "charge_on_the_first_reactants_atoms_e": -0.1, "structure_Å": "Ti 0.00 0.00 0.00; C -1.99 -0.04 -0.38; H -2.18 -0.53 -1.35; H -2.51 -0.58 0.43; H -2.35 1.00 -0.43; Cl -1.21 -1.18 3.10; Cl 1.02 0.97 -1.69; N 0.58 -1.72 0.28; H 1.27 -2.27 -0.22; H 0.17 -2.23 1.06; N 0.13 0.95 1.73; H -0.32 1.85 1.83; H 1.05 1.01 2.18; H -0.55 -0.01 2.49"}], "lowest_complexes_found": [{"what": "the reactants' complex", "enthalpy_over_the_free_reactants_at_298_K_kJ_mol": {"ωB97M-V": -58.0, "PW6B95-D3(BJ)": -55.6, "PBE0-D3(BJ)": -57.0, "r²SCAN-D4": -56.3, "range": "2.4 kJ/mol, 4% of their mean size", "signs": "agree"}, "entropy_at_298_K_J_mol_K": -148.5, "parting": ["Ti–Cl 2.26 Å, order 0.98", "H–N 1.02 Å, order 0.96"], "forming": ["Ti–N 2.31 Å, order 0.35", "H–Cl 2.93 Å, order 0.00"], "charge_on_the_first_reactants_atoms_e": -0.23}]}], "rates": {"°C": [100, 200, 300, 400], "log10_rate_constant_cm3_per_molecule_and_s": {"ωB97M-V": [-22.6, -20.7, -19.4, -18.4], "PW6B95-D3(BJ)": [-23.1, -21.0, -19.7, -18.7], "PBE0-D3(BJ)": [-21.4, -19.5, -18.4, -17.6], "r²SCAN-D4": [-21.5, -19.5, -18.4, -17.6], "CCSD(T)": [-23.3, -21.2, -19.8, -18.8], "range": [1.9, 1.7, 1.4, 1.2]}, "ωB97M-V_log10_chance_per_collision": [-13.4, -11.5, -10.2, -9.3], "ωB97M-V_limited_at_300_°C_by": "a saddle", "ωB97M-V_tunnelling_factor_at_the_highest_saddle": [1.0, 1.0, 1.0, 1.0]}, "run_times": ["search over shapes, conformers and spins, with the learned potential OrbMol-v2, 4 runs (2 to 12 atoms): 10 to 46 s each on 4 vCPUs (AMD EPYC, Intel Xeon).", "ωB97X-D3(BJ) relaxations and vibrations, and single points in four functionals, in PySCF, 2 runs (10 to 12 atoms): 255 to 369 s each on 8 vCPUs (AMD EPYC, Intel Xeon).", "ωB97X-D3(BJ) relaxations and vibrations, and single points in four functionals, in PySCF, 2 runs (2 to 4 atoms): 8 to 16 s each on 4 vCPUs (AMD EPYC).", "search for a reaction's path, with the learned potential OrbMol-v2, 2 runs (14 atoms): 351 to 453 s each on 16 vCPUs (AMD EPYC, Intel Xeon).", "ωB97X-D3(BJ) saddle search and vibrations, and single points in four functionals, in PySCF (14 atoms): 1,207 s on 8 vCPUs (AMD EPYC).", "ωB97X-D3(BJ) relaxation of a complex, its vibrations, and single points in four functionals, in PySCF (14 atoms): 936 s on 8 vCPUs (Intel Xeon).", "CCSD(T) in a triple-zeta basis, and MP2 in that and a quadruple-zeta one, in PySCF, 3 runs (10 to 14 atoms): 658 to 1,740 s each on 16 vCPUs (AMD EPYC, Intel Xeon).", "CCSD(T) in a triple-zeta basis, and MP2 in that and a quadruple-zeta one, in PySCF, 2 runs (2 to 4 atoms): 4 to 8 s each on 4 vCPUs (AMD EPYC)."]}